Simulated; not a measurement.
{"series": "Paramagnetic pairs with F on a site of O in α-quartz SiO₂, at the charge 0", "what_changes": "its partner (a small v is a vacancy)", "about": "These values are gathered from the members' own records, and the series may have further members that aren't given here. A pair of members is compared in the methods that have both. The methods disagree on it if two put it in opposite orders, each by more than any stated margin, and it's otherwise too close to tell if one is within that margin. Signs are counted likewise. A percentage is null where the mean size is within the margin. Agreement between methods doesn't show that they're right.", "quantities": [{"quantity": "the principal hyperfine coupling of ¹⁷O, for the shell and along the axis where it's largest in HSE06, in MHz", "methods_and_checks": ["These are calculated by DFT in VASP, in HSE06, a dielectric-dependent PBE0, r²SCAN and PBEsol, all at HSE06's static structure, with no spin–orbit coupling. Even in the hybrids, a small isotropic part can be off by tens of per cent or more for that reason, as each record's tests on radicals show. Each cell has one k-point. For the same spin density a coupling goes as 1/S. Against measured couplings, HSE06's median error in size was 7% for nuclei other than transition-metal guests' own, which passed our check, and 39% for those, which missed it: d³ and d⁵ ions were too small, and the d⁷ and d⁸ ions of Co, Ni and Cu too large."], "members": [{"member": "C_Si, S = 1/2", "HSE06": -72.1, "DD-PBE0": -72.8, "r²SCAN": -80.5, "PBEsol": -69.6}, {"member": "Ge_Si, S = 1/2", "HSE06": -114.0, "DD-PBE0": -115.0, "r²SCAN": -119.0, "PBEsol": -112.0}, {"member": "Hf_Si, S = 1/2", "note": "never the lowest charge", "HSE06": -102.0, "DD-PBE0": -104.0, "r²SCAN": -108.0, "PBEsol": -97.5}, {"member": "Mg_Si, S = 1/2", "HSE06": -296.0, "DD-PBE0": -328.0, "r²SCAN": -286.0, "PBEsol": -180.0}, {"member": "S_O, S = 1/2", "note": "never the lowest charge", "HSE06": -87.4, "DD-PBE0": -88.2, "r²SCAN": -91.7, "PBEsol": -87.0}, {"member": "Sn_Si, S = 1/2", "HSE06": -117.0, "DD-PBE0": -120.0, "r²SCAN": -119.0, "PBEsol": -112.0}, {"member": "Zr_Si, S = 1/2", "note": "a small coupling of Zr is rough; the PAW file's error in its metal's a is large; never the lowest charge", "HSE06": -113.0, "DD-PBE0": -109.0, "r²SCAN": -123.0, "PBEsol": -123.0}, {"member": "v_O, S = 1/2", "HSE06": -37.9, "DD-PBE0": -36.7, "r²SCAN": -40.7, "PBEsol": -40.3}, {"member": "v_Si, S = 1/2", "HSE06": -308.0, "DD-PBE0": -322.0, "r²SCAN": -358.0, "PBEsol": -258.0}], "agreement": {"margin": 1.0, "all methods": {"on_each_member's_sign": {"agree": 9, "disagree": 0}, "on_each_pair's_order": {"agree": 32, "disagree": 3, "too_close_to_tell": 1}}, "DD-PBE0 against HSE06": {"on_each_member's_sign": {"agree": 9, "disagree": 0}, "on_each_pair's_order": {"agree": 34, "disagree": 1, "too_close_to_tell": 1}, "mean_difference": -5.37, "mean_absolute_difference_as_percent_of_the_mean_size": 4.7, "mean_absolute_difference_in_changes_between_members_as_percent_of_their_mean_size": 10.7}, "r²SCAN against HSE06": {"on_each_member's_sign": {"agree": 9, "disagree": 0}, "on_each_pair's_order": {"agree": 33, "disagree": 1, "too_close_to_tell": 2}, "mean_difference": -8.72, "mean_absolute_difference_as_percent_of_the_mean_size": 7.9, "mean_absolute_difference_in_changes_between_members_as_percent_of_their_mean_size": 15.2}, "PBEsol against HSE06": {"on_each_member's_sign": {"agree": 9, "disagree": 0}, "on_each_pair's_order": {"agree": 33, "disagree": 1, "too_close_to_tell": 2}, "mean_difference": 18.7, "mean_absolute_difference_as_percent_of_the_mean_size": 15.5, "mean_absolute_difference_in_changes_between_members_as_percent_of_their_mean_size": 36.9}}}, {"quantity": "the principal hyperfine coupling of ²⁹Si, for the shell and along the axis where it's largest in HSE06, in MHz", "methods_and_checks": ["These are calculated by DFT in VASP, in HSE06, a dielectric-dependent PBE0, r²SCAN and PBEsol, all at HSE06's static structure, with no spin–orbit coupling. Even in the hybrids, a small isotropic part can be off by tens of per cent or more for that reason, as each record's tests on radicals show. Each cell has one k-point. For the same spin density a coupling goes as 1/S. Against measured couplings, HSE06's median error in size was 7% for nuclei other than transition-metal guests' own, which passed our check, and 39% for those, which missed it: d³ and d⁵ ions were too small, and the d⁷ and d⁸ ions of Co, Ni and Cu too large."], "members": [{"member": "C_Si, S = 1/2", "HSE06": -20.3, "DD-PBE0": -18.8, "r²SCAN": -19.8, "PBEsol": -22.6}, {"member": "Ge_Si, S = 1/2", "HSE06": -9.08, "DD-PBE0": -7.54, "r²SCAN": -8.91, "PBEsol": -11.5}, {"member": "Hf_Si, S = 1/2", "note": "never the lowest charge", "HSE06": -816.0, "DD-PBE0": -830.0, "r²SCAN": -827.0, "PBEsol": -785.0}, {"member": "Mg_Si, S = 1/2", "HSE06": 34.3, "DD-PBE0": 36.3, "r²SCAN": 31.3, "PBEsol": 25.1}, {"member": "S_O, S = 1/2", "note": "never the lowest charge", "HSE06": -1181.0, "DD-PBE0": -1210.0, "r²SCAN": -1206.0, "PBEsol": -1124.0}, {"member": "Sn_Si, S = 1/2", "HSE06": -9.3, "DD-PBE0": -7.89, "r²SCAN": -8.94, "PBEsol": -11.3}, {"member": "Zr_Si, S = 1/2", "note": "a small coupling of Zr is rough; the PAW file's error in its metal's a is large; never the lowest charge", "HSE06": -140.0, "DD-PBE0": -121.0, "r²SCAN": -156.0, "PBEsol": -170.0}, {"member": "v_O, S = 1/2", "HSE06": -744.0, "DD-PBE0": -771.0, "r²SCAN": -776.0, "PBEsol": -698.0}, {"member": "v_Si, S = 1/2", "HSE06": 45.2, "DD-PBE0": 47.1, "r²SCAN": 46.8, "PBEsol": 43.8}], "agreement": {"margin": 1.0, "all methods": {"on_each_member's_sign": {"agree": 9, "disagree": 0}, "on_each_pair's_order": {"agree": 35, "disagree": 0, "too_close_to_tell": 1}}, "DD-PBE0 against HSE06": {"on_each_member's_sign": {"agree": 9, "disagree": 0}, "on_each_pair's_order": {"agree": 35, "disagree": 0, "too_close_to_tell": 1}, "mean_difference": -4.74, "mean_absolute_difference_as_percent_of_the_mean_size": 3.2, "mean_absolute_difference_in_changes_between_members_as_percent_of_their_mean_size": 3.4}, "r²SCAN against HSE06": {"on_each_member's_sign": {"agree": 9, "disagree": 0}, "on_each_pair's_order": {"agree": 35, "disagree": 0, "too_close_to_tell": 1}, "mean_difference": -9.37, "mean_absolute_difference_as_percent_of_the_mean_size": 3.0, "mean_absolute_difference_in_changes_between_members_as_percent_of_their_mean_size": 2.8}, "PBEsol against HSE06": {"on_each_member's_sign": {"agree": 9, "disagree": 0}, "on_each_pair's_order": {"agree": 35, "disagree": 0, "too_close_to_tell": 1}, "mean_difference": 9.63, "mean_absolute_difference_as_percent_of_the_mean_size": 6.0, "mean_absolute_difference_in_changes_between_members_as_percent_of_their_mean_size": 6.4}}}]}